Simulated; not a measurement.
{"property": "ideal tensile strength", "host": "BAs", "host_structure": "zinc-blende", "load": "tension along [1 0 0]", "hydrostatic_pressure_GPa": 8, "series": ["The ideal strength of zinc-blende BAs in tension along [1 0 0], by pressure"], "definition": "The crystal is stretched along [1 0 0], which is z, with its atoms and the other five stresses relaxed. The x axis is along [0 1 0]. The pressure, which is negative in tension, is applied first and kept. Strains are from that state, and stresses are beyond it. The ideal strength is the first peak of the true stress against the engineering strain, along a path that keeps the cell's periodicity and the symmetry that the load leaves. It is an upper bound for a crystal with no defects, and real ones usually fail far below it.", "method": "r²SCAN, PBEsol and RPBE each relaxed the crystal and followed its own path, in VASP 6.6.1 (a patched build), in a cell of 2 atoms with 10,648 k-points and Gaussian smearing of 0.1 eV. All values are from plane waves to 600 eV and the PAW datasets B_GW and As_d. Stresses were corrected for the basis's Pulay stress. An optimiser of ours relaxed whatever the load's symmetry leaves free, until what was left should change the stress by about 1% or 0.02 GPa, though a point, even the peak, can be some 6% high where the crystal is about to give way. The highest point was then nudged, within that symmetry, and relaxed again more tightly. A fall of under 2% or 0.03 GPa isn't counted as a peak. The peak is the highest calculated point, so its strain can be off by half a step, and its stress can be about 2% low. HSE06 is a single point at r²SCAN's peak, on 216 k-points. Its stress is the slope of its energy along that path, with r²SCAN's change to the finer mesh added, so it only estimates its own peak. The runs had no spin, and at the highest stress a start from parallel moments found no lower state. r²SCAN's path was tested near its highest stress, and further back if it was unstable there. The test took the phonons by finite displacements (Phonopy), at the 16 wavevectors of a supercell of 32 atoms with 64 k-points, and long waves in every direction from the elastic constants under that stress. It misses instabilities at other wavevectors, and any that has healed by that strain. Wavevectors are in the conventional cell's reciprocal vectors. Gaps are those on the k-mesh. There is no spin–orbit coupling, zero-point motion or temperature.", "known_errors": "Values of this sort haven't been checked against measurements. In a sample of cases, a finer k-mesh with less smearing moved most peaks by under 1%, but several metals' by up to 7%. Where a curve pauses, the mesh can also decide whether that pause counts as the first peak, and so change the value severalfold. Single points in a second code, our DFT code, on the same structures gave most peak stresses within 2%, and all over 1 GPa within 6%. Where PBEsol's peak was estimated in the same way as HSE06's, as a test, it missed that functional's own by 1% at the median, but by over 10% in a few cases.", "peak_stress_GPa": {"r2SCAN": 62.9, "PBEsol": 59.7, "RPBE": 55.7, "HSE06": 65.5}, "agreement": "The methods span 9.8 GPa, or 16% of their mean size.", "strain_at_the_peak_percent": {"r2SCAN": 32.5, "PBEsol": 30.0, "RPBE": 30.0}, "how_the_path_ends": {"r2SCAN, PBEsol and RPBE": "The stress passes through a smooth peak."}, "earlier_instability": "In r²SCAN no tested phonon or long wave is clearly unstable at a strain of 27.5%, where the stress is 97% of its highest.", "unstrained_crystal": {"space_group": "F-43m (216)", "conventional_cell_to_which_the_indices_refer": {"r2SCAN": {"a_ang": 4.704}, "PBEsol": {"a_ang": 4.686}, "RPBE": {"a_ang": 4.748}}, "structure_r2SCAN": {"cell_ang": [[2.352, 2.352, 0.0], [0.0, 2.352, 2.352], [2.352, 0.0, 2.352]], "atoms_ang": ["B 0.000 0.000 0.000", "As 1.176 1.176 1.176"]}}, "path_r2SCAN": {"columns": ["strain_percent", "stress_GPa", "enthalpy_meV_per_atom", "volume_change_percent", "strain_along_x_percent", "strain_along_y_percent", "the_B–As_bond_that_stretches_most_ang", "gap_eV"], "rows": ["0.0 | 0.0 | 0.0 | 0.0 | 0.0 | 0.0 | 2.037 | 1.31", "1.0 | 2.86 | 1.2 | 0.6 | -0.2 | -0.2 | 2.041 | 1.22", "2.5 | 7.18 | 7.2 | 1.4 | -0.5 | -0.5 | 2.047 | 1.08", "5.0 | 14.4 | 28.8 | 3.0 | -0.9 | -0.9 | 2.059 | 0.87", "7.5 | 21.5 | 64.4 | 4.7 | -1.3 | -1.3 | 2.072 | 0.68", "10.0 | 28.3 | 113.6 | 6.5 | -1.6 | -1.6 | 2.086 | 0.5", "12.5 | 34.9 | 175.7 | 8.4 | -1.8 | -1.8 | 2.101 | 0.33", "15.0 | 41.0 | 249.8 | 10.4 | -2.0 | -2.0 | 2.118 | 0.18", "17.5 | 46.6 | 335.2 | 12.6 | -2.1 | -2.1 | 2.135 | 0.04", "20.0 | 51.6 | 430.7 | 14.8 | -2.2 | -2.2 | 2.154 | 0.0", "22.5 | 56.0 | 535.3 | 17.0 | -2.3 | -2.3 | 2.172 | 0.0", "25.0 | 59.1 | 647.1 | 19.4 | -2.3 | -2.3 | 2.192 | 0.0", "27.5 | 61.2 | 763.7 | 21.6 | -2.4 | -2.4 | 2.21 | 0.0", "30.0 | 62.5 | 883.2 | 23.4 | -2.6 | -2.6 | 2.228 | 0.0", "32.5 | 62.9 | 1003.5 | 24.6 | -3.0 | -3.0 | 2.243 | 0.0", "35.0 | 61.9 | 1122.3 | 25.7 | -3.5 | -3.5 | 2.258 | 0.0", "37.5 | 60.0 | 1235.9 | 25.5 | -4.4 | -4.4 | 2.267 | 0.0"]}, "tests_of_stability_r2SCAN": {"columns": ["strain_percent", "lowest_phonon", "stiffness_of_the_softest_long_wave_GPa"], "rows": ["27.5 | 3.59 THz at q = (0, 0.5, -0.5) | 7.8"]}, "path_PBEsol_strain_percent_and_stress_GPa": "0.0 0.02; 1.0 2.71; 2.5 6.78; 5.0 13.7; 7.5 20.5; 10.0 27.2; 12.5 33.6; 15.0 39.6; 17.5 45.1; 20.0 50.1; 22.5 54.3; 25.0 57.0; 27.5 58.9; 30.0 59.7; 32.5 59.1; 35.0 57.3", "path_RPBE_strain_percent_and_stress_GPa": "0.0 0.01; 1.0 2.61; 2.5 6.53; 5.0 13.1; 7.5 19.5; 10.0 25.8; 12.5 31.7; 15.0 37.2; 17.5 42.3; 20.0 46.8; 22.5 50.4; 25.0 53.0; 27.5 54.8; 30.0 55.7; 32.5 55.7; 35.0 54.1", "at_the_highest_stress_r2SCAN": {"space_group": "I-4m2 (119)", "stresses_xx_yy_zz_yz_xz_xy_GPa_tension_positive": [0.0, 0.0, 62.9, 0.0, 0.0, 0.0], "bonds_in_the_cell_with_their_lengths_unstrained_and_here_ang": ["4 B–As: 2.04 to 2.24"], "structure": {"cell_ang": [[2.281, 2.281, 0.0], [0.0, 2.281, 3.117], [2.281, 0.0, 3.117]], "atoms_ang": ["B 0.000 0.000 0.000", "As 1.140 1.140 1.558"]}}, "gaps_there_on_HSE06's_mesh_eV": {"HSE06": 0.0, "r2SCAN": 0.0}, "run_times": ["r²SCAN relaxation of the crystal, in VASP, 2 runs (2 atoms): 56 to 215 s each on 16 vCPUs (AMD EPYC, Intel Xeon).", "r²SCAN relaxations along the path, in VASP (2 atoms): 839 s on 16 vCPUs (AMD EPYC).", "r²SCAN single point at the peak, and a trial of moments, in VASP (2 atoms): 274 s on 16 vCPUs (AMD EPYC).", "HSE06 single point at the peak, in VASP (2 atoms): 122 s on 32 vCPUs (Intel Xeon).", "r²SCAN single point at the peak, in VASP (2 atoms): 14 s on 16 vCPUs (AMD EPYC).", "r²SCAN phonons and stiffness of the unstrained crystal, in VASP (32 atoms): 1,911 s on 32 vCPUs (AMD EPYC).", "r²SCAN phonons and stiffness of the strained crystal, in VASP (32 atoms): 1,279 s on 32 vCPUs (AMD EPYC).", "PBEsol relaxation of the crystal, in VASP (2 atoms): 26 s on 16 vCPUs (AMD EPYC).", "PBEsol relaxations along the path, in VASP (2 atoms): 405 s on 16 vCPUs (AMD EPYC).", "RPBE relaxation of the crystal, in VASP (2 atoms): 25 s on 16 vCPUs (Intel Xeon).", "RPBE relaxations along the path, in VASP (2 atoms): 322 s on 16 vCPUs (Intel Xeon)."]}